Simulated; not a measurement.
{"formula": "Ca2Rh12Si7", "space_group": "P-6", "property": "plasma frequency and Fermi velocity", "method": {"name": "r²SCAN", "program": "The DFT code and BoltzTraP2 26.3.1", "known_error": "In our tests on 28 metals, its plasma frequencies missed the measured ones by 13% in the median and were mostly too high, most of all in the magnets Fe and FeSn, at 1.7 and 2.6 times the measured."}, "notes": ["BoltzTraP2 interpolated the bands from 234 irreducible k-points. The sums over the Fermi surface are at 300 K, without spin–orbit coupling. The plasma frequency is Drude's, unscreened. All electrons are taken to have one mean free path λ, which isn't calculated. Correlations that make electrons heavier are left out."], "caution": "The crystal's structure or ground state is in some doubt; see the notes after the results.", "values": {"plasma_frequency_eV": 1.96, "rms_fermi_velocity_1e5_m_per_s": 2.13, "resistivity_times_mean_free_path_1e-16_ohm_m2": 30.8, "lowest_plasma_frequency_eV": 1.77, "highest_plasma_frequency_eV": 2.3, "resistivity_times_mean_free_path_along_best_axis_1e-16_ohm_m2": 19.8, "resistivity_times_mean_free_path_along_worst_axis_1e-16_ohm_m2": 42.6}, "structure": {"cell": {"a": 9.604, "c": 3.86}, "sites": [["Ca", "1a", 0, 0, 0], ["Ca", "1d", "1/3", "2/3", 0.5], ["Rh", "3j", 0.1051, 0.3977, 0], ["Rh", "3j", 0.3908, 0.2115, 0], ["Rh", "3k", 0.0526, 0.7726, 0.5], ["Rh", "3k", 0.5426, 0.1101, 0.5], ["Si", "1e", "2/3", "1/3", 0], ["Si", "3j", 0.0691, 0.6243, 0], ["Si", "3k", 0.2697, 0.043, 0.5]], "relaxed_in": "r²SCAN", "starting_structure": "a guess, made by putting other elements into another crystal's structure, and relaxing or resizing it with learned potentials"}, "ground_state": {"method": "r²SCAN", "program": "dft", "energy_above_hull_meV_per_atom": 0, "magnetic_order": "none"}, "notes_on_the_results": {"notes": ["The plasma frequency is 1.77 eV in the ab plane and 2.30 along c, with a root mean square of 1.96. On their own k-mesh, these sums have 0.48 states per eV and atom at the Fermi level.", "The resistivity times λ is 42.6 × 10⁻¹⁶ Ω m² in the ab plane and 19.8 along c, with a harmonic mean of 30.8.", "The remaining notes are on the crystal's structure and ground state.", "Learned potentials relaxed some other structures of this formula and put them higher, and DFT didn't calculate them, so one may still be lower."]}, "run_times": {"this_property": ["r²SCAN single point with band energies, 5 runs (21 atoms, 160 k-points): from 16 s (bands at 35 k-points) to 93 s (bands at 320 k-points) on 16 vCPUs (AMD EPYC), summing to 4.2 min.", "BoltzTraP2, band interpolation and Boltzmann transport, 3 runs (21 atoms, 8 bands): from 3 s (35 irreducible k-points) to 4 s (234 irreducible k-points) on 4 vCPUs (AMD EPYC), summing to 10 s.", "Together these used 68 vCPU-minutes."]}}